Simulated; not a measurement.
{"material": "Cm AlGa₃N₄(010) [wurtzite (11-20)] on R3m BaTiO₃(11-20)", "family": "junctions of semiconductors and insulators", "design": {"substrate": "BaTiO3 R3m", "film": "AlGa3N4", "fit": 1}, "method": "One abrupt interface between two stoichiometric slabs in vacuum, at 0 K, with the film strained to the substrate. Indices are on the axes of each space group's standard setting. Each crystal was relaxed beforehand in r²SCAN+rVV10 in VASP. The learned potential PET-MAD ranked its faces and endings, and with D3 chose the arrangement, and but for magnetic metals and some other magnets set the film's thinning and inner displacements and each slab's far face, which DFT holds as they are. r²SCAN+rVV10 in our DFT code (PAW, 480 eV, dipole correction) relaxed up to 6 Å on each side of the interface, and the same atoms of each slab alone, for up to three pairs of endings. The values are those of the pair with the highest work of separation less the cost of its two cuts, which is the potential's less what the bare slabs gain in DFT. Band edges are those of the unstrained bulk crystals in HSE06, plus any spin–orbit shift from r²SCAN in VASP, lined up by the atoms' potentials in each slab's middle, and followed to the interface along any field there.", "check_against_measurements": {"summary": "The valence offsets were compared with published measurements on 103 pairs, whatever face was measured, and the conduction offsets on 40, many of them derived from measured gaps. They were 0.91 and 0.93 eV off (root mean square). Half of the valence offsets were within 0.38 eV, but 19 missed by over 1 eV, and the worst by 3.9 eV. Sorted afterwards, those with a face that is said to be made neutral by a partly filled plane, or with a warning of a field, did no better than predicting no change, and those with a gap of over 6 eV were about 1.2 eV off. The work and the dipole are unchecked. About a fifth of the library was added after this comparison: most of its magnets, ordered alloys and semimetals, every crystal of over 24 atoms, and those with Pr, Nd or a noble gas.", "properties": {"valence offset": {"bar": "missed, with a mean error in a change of 0.92 eV, against a bar of 0.35 and 1.76 for predicting no change", "least_change_taken_as_resolved": "0.95 eV"}, "conduction offset": {"bar": "missed, with a mean error in a change of 0.70 eV, against a bar of 0.35 and 1.42 for predicting no change", "least_change_taken_as_resolved": "0.95 eV"}}}, "known_limit": "Our DFT code often warns that a k-mesh, which is shifted off Γ, lacks the crystal's symmetry. For 107 bulk crystals with that warning, the HSE06 gaps were within 0.1 eV of VASP's. Its effect on the slabs is untested.", "warnings": ["AlGa₃N₄ is a small ordered cell, which stands for a crystal whose mixed atoms are usually disordered. Its gap and band edges may differ from a random one's by a few tenths of an eV.", "Nothing tests how far the two crystals would react in time, or whether this interface could be grown. Other faces, endings or oxygen contents can give very different values."], "caution": "Some of these results are doubtful; see the notes after them.", "substrate": {"formula": "BaTiO3", "space_group": "R3m", "lattice_lengths_A": [5.654, 5.654, 6.944], "face": "(11-20)", "cells_in_the_ending": 1, "outer_planes_before_relaxing": "O, BaTiO at 1.4 Å, O₂ at 2.8 Å (the cut goes through a plane of O₂, and leaves it partly filled, with O)", "on_the_relaxed_bare_face": "each element's outermost atom lies at a depth of 0.0 Å for O, 1.0 Å for Ba and 1.2 Å for Ti", "hse06_gap_eV": 3.67, "r2scan_rvv10_gap_without_spin_orbit_coupling_eV": 2.6, "spin_orbit_coupling_included": true, "bare_ionisation_energy_eV": 7.01, "bare_electron_affinity_eV": 3.35}, "film": {"formula": "AlGa3N4", "space_group": "Cm", "lattice_lengths_A": [11.642, 3.161, 5.475], "face": "(010)", "cells_in_the_ending": 1, "outer_planes_before_relaxing": "AlGa₃N₄, AlGa₃N₄ at 1.6 Å", "on_the_relaxed_bare_face": "each element's outermost atom lies at a depth of 0.0 Å for N, 0.2 Å for Ga and 0.3 Å for Al", "note": "The lattice lengths are the unstrained crystal's, and the bare levels the strained film's.", "hse06_gap_eV": 3.73, "r2scan_rvv10_gap_without_spin_orbit_coupling_eV": 2.87, "spin_orbit_coupling_included": true, "bare_ionisation_energy_eV": 6.69, "bare_electron_affinity_eV": 2.96}, "fit": "2 cells of AlGa₃N₄(010) on 5 of BaTiO₃(11-20), with [001] along [1-102], in 113.3 Å² and 367 atoms; the film is strained by +3.5% and −2.6% in the plane and −0.4% along its normal", "values": {"valence_offset_eV": 1.4, "conduction_offset_eV": 1.46, "work_of_separation_J_per_m2": 1.45, "shortest_distance_across_A": 1.78, "interface_dipole_eV": 1.08, "alignment": "staggered (type II), with the lower conduction edge in BaTiO₃ and the higher valence edge in AlGa₃N₄"}, "standard_errors": {}, "definitions": {"valence_offset_eV": "The film's valence edge less the substrate's.", "conduction_offset_eV": "The film's conduction edge less the substrate's.", "work_of_separation_J_per_m2": "The energy to part the interface into two relaxed slabs, with the film still strained.", "shortest_distance_across_A": "The shortest distance between an atom of the substrate and one of the film.", "interface_dipole_eV": "How far joining raises the film's levels against the substrate's, from where a common vacuum level puts them."}, "search": ["the learned potential PET-MAD, with D3's dispersion, relaxed 32 placings, and has a work of separation of 1.49 J/m² for this one", "BaTiO₃ ends, before relaxing and in one cell of its face, in O, BaTiO at 1.4 Å, O₂ at 2.8 Å (the cut goes through a plane of O₂, and leaves it partly filled, with O)", "AlGa₃N₄ ends, before relaxing and in one cell of its face, in AlGa₃N₄, AlGa₃N₄ at 1.6 Å", "AlGa₃N₄'s indices are on its ordered cell's axes, and its (010) is the (11-20) face of its parent wurtzite"], "other_endings": [], "bonding": "shortest distance across 1.78 Å (Al–O, the film's atom first); contacts within 1.17 times their covalent radii and 0.7 Å of both atoms' shortest: Al–O 1.8 per nm² at 1.78–1.79 Å, Ga–O 5.3 per nm² at 1.90–2.11 Å, N–Ti 3.5 per nm² at 1.94–2.68 Å, N–Ba 3.5 per nm² at 2.83–3.20 Å", "structure": {"cell_A": [[0.015, 5.664, 0.0], [-20.008, 0.0, 0.0], [0.0, 0.0, 51.84]], "symbols": "O Ba Ti O O O Ba Ti O O O Ba Ti O O O Ba Ti O O O Ba Ti O O O Ba Ti O O O Ba Ti O O O Ba Ti O O O Ba Ti O O O Ba Ti O O O Ba Ti O O O Ba Ti O O O Ba Ti O O O Ba Ti O O O Ba Ti O O O Ba Ti O O O Ba Ti O O O Ba Ti O O O Ba Ti O O O Ba Ti O O O Ba Ti O O O Ba Ti O O O Ba Ti O O O Ba Ti O O O Ba Ti O O O Ba Ti O O O Ba Ti O O O Ba Ti O O O Ba Ti O O O Ba Ti O O O Ba Ti O O O Ba Ti O O O Ba Ti O O O Ba Ti O O O Ba Ti O O Ga Ga Ga Al N N N N Ga Ga Ga Al N N N N Ga Ga Ga Al N N N N Ga Ga Ga Al N N N N Ga Ga Ga Al N N N N Ga Ga Ga Al N N N N Ga Ga Ga Al N N N N Ga Ga Ga Al N N N N Ga Ga Ga Al N N N N Ga Ga Ga Al N N N N Ga Ga Ga Al N N N N Ga Ga Ga Al N N N N Ga Ga Ga Al N N N N Ga Ga Ga Al N N N N Ga Ga Ga Al N N N N Ga Ga Ga Al N N N N Ga Ga Ga Al N N N N Ga Ga Ga Al N N N N Ga Ga Ga Al N N N N Ga Ga Ga Al N N N N Ga Ga Ga Al N N N N Ga Ga Ga Al N N N N Ga Ga Ga Al N N N N Ga Ga Ga Al N N N N", "substrate_atoms": 175, "positions_from_the_learned_potential_A": [[-14.03, 4.23, 6.67], [-12.01, 5.64, 7.71], [-14.0, 3.03, 7.93], [-12.05, 2.67, 7.85], [-14.04, 4.16, 9.34], [-14.05, 1.24, 9.19], [-12.0, 2.82, 10.7], [-13.95, 0.08, 10.65], [-12.07, 5.61, 10.65], [-14.04, 1.34, 12.07], [-14.04, 4.17, 12.1], [-11.99, 5.66, 13.5], [-13.96, 2.89, 13.5], [-12.07, 2.77, 13.5], [-14.04, 4.17, 14.9], [-14.04, 1.34, 14.93], [-12.0, 2.83, 16.33], [-13.97, 0.05, 16.33], [-12.06, 5.6, 16.33], [-14.04, 1.34, 17.72], [-14.04, 4.17, 17.76], [-11.99, 5.66, 19.15], [-13.96, 2.89, 19.15], [-12.07, 2.77, 19.15], [-13.99, 4.07, 20.64], [-13.93, 1.36, 20.59], [-11.98, 2.76, 22.09], [-14.01, 0.06, 21.85], [-12.04, 5.37, 22.05], [-14.07, 0.9, 23.41], [-14.89, 3.28, 24.66], [-12.19, 0.33, 24.99], [-14.23, 3.47, 26.23], [-12.32, 3.12, 26.24], [-14.46, 5.23, 26.49], [-10.03, 4.23, 6.67], [-8.01, 5.64, 7.71], [-10.0, 3.03, 7.93], [-8.04, 2.67, 7.85], [-10.03, 4.16, 9.34], [-10.05, 1.24, 9.19], [-8.0, 2.82, 10.7], [-9.95, 0.08, 10.65], [-8.06, 5.61, 10.65], [-10.04, 1.34, 12.07], [-10.04, 4.17, 12.1], [-7.99, 5.66, 13.5], [-9.96, 2.89, 13.5], [-8.06, 2.77, 13.5], [-10.04, 4.17, 14.9], [-10.04, 1.34, 14.93], [-8.0, 2.83, 16.33], [-9.97, 0.05, 16.33], [-8.06, 5.6, 16.33], [-10.04, 1.34, 17.72], [-10.04, 4.17, 17.76], [-7.99, 5.66, 19.15], [-9.96, 2.89, 19.15], [-8.06, 2.77, 19.15], [-10.04, 4.06, 20.65], [-10.07, 1.34, 20.64], [-7.98, 2.8, 22.23], [-9.99, 0.04, 21.91], [-8.08, 5.47, 22.04], [-10.1, 0.87, 23.46], [-10.1, 3.37, 24.44], [-7.92, 0.16, 25.08], [-10.39, 3.4, 26.15], [-7.35, 2.76, 25.96], [-9.99, 5.11, 26.52], [-6.03, 4.23, 6.67], [-4.01, 5.64, 7.71], [-6.0, 3.03, 7.93], [-4.04, 2.67, 7.85], [-6.03, 4.16, 9.34], [-6.05, 1.24, 9.19], [-4.0, 2.82, 10.7], [-5.95, 0.08, 10.65], [-4.06, 5.61, 10.65], [-6.04, 1.34, 12.07], [-6.03, 4.17, 12.1], [-3.99, 5.66, 13.5], [-5.96, 2.89, 13.5], [-4.06, 2.77, 13.5], [-6.03, 4.17, 14.9], [-6.04, 1.34, 14.93], [-4.0, 2.83, 16.33], [-5.96, 0.05, 16.33], [-4.05, 5.6, 16.33], [-6.04, 1.34, 17.72], [-6.03, 4.17, 17.76], [-3.99, 5.66, 19.15], [-5.96, 2.89, 19.15], [-4.06, 2.77, 19.15], [-6.05, 4.08, 20.59], [-6.08, 1.3, 20.66], [-4.12, 2.85, 22.02], [-6.0, 0.07, 22.09], [-4.07, 5.6, 22.05], [-6.07, 1.25, 23.43], [-6.08, 4.16, 23.76], [-3.75, 0.22, 24.94], [-5.68, 3.35, 25.41], [-3.94, 2.84, 24.8], [-5.45, 4.84, 26.36], [-2.03, 4.23, 6.67], [-0.0, 5.64, 7.71], [-2.0, 3.03, 7.93], [-0.04, 2.67, 7.85], [-2.03, 4.16, 9.34], [-2.04, 1.24, 9.19], [0.0, 2.82, 10.7], [-1.94, 0.08, 10.65], [-0.06, 5.61, 10.65], [-2.04, 1.34, 12.07], [-2.03, 4.17, 12.1], [0.01, 5.66, 13.5], [-1.95, 2.89, 13.5], [-0.06, 2.77, 13.5], [-2.03, 4.17, 14.9], [-2.04, 1.34, 14.93], [0.0, 2.83, 16.33], [-1.96, 0.05, 16.33], [-0.05, 5.6, 16.33], [-2.04, 1.34, 17.72], [-2.03, 4.17, 17.76], [0.01, 5.66, 19.15], [-1.95, 2.89, 19.15], [-0.06, 2.77, 19.15], [-2.08, 4.21, 20.59], [-2.12, 1.4, 20.57], [-19.85, 2.87, 21.95], [-2.01, 0.06, 21.84], [-0.16, 0.01, 21.85], [-2.02, 1.51, 23.37], [-2.02, 4.45, 23.5], [-19.92, 0.24, 24.42], [-2.02, 2.98, 24.57], [-0.09, 2.87, 24.65], [-1.84, 3.08, 26.4], [-18.03, 4.23, 6.67], [-16.01, 5.64, 7.71], [-18.0, 3.03, 7.93], [-16.05, 2.67, 7.85], [-18.04, 4.16, 9.34], [-18.05, 1.24, 9.19], [-16.0, 2.82, 10.7], [-17.95, 0.08, 10.65], [-16.07, 5.61, 10.65], [-18.05, 1.34, 12.07], [-18.04, 4.17, 12.1], [-15.99, 5.66, 13.5], [-17.96, 2.89, 13.5], [-16.07, 2.77, 13.5], [-18.04, 4.17, 14.9], [-18.05, 1.34, 14.93], [-16.0, 2.83, 16.33], [-17.97, 0.05, 16.33], [-16.06, 5.6, 16.33], [-18.05, 1.34, 17.72], [-18.04, 4.17, 17.76], [-15.99, 5.66, 19.15], [-17.96, 2.89, 19.15], [-16.07, 2.77, 19.15], [-18.04, 4.21, 20.47], [-18.03, 1.4, 20.47], [-16.06, 2.8, 22.17], [-17.87, 0.0, 21.92], [-15.94, 5.53, 21.85], [-17.94, 1.33, 23.17], [-18.03, 4.39, 23.2], [-16.57, 0.01, 25.02], [-19.59, 3.23, 26.4], [-17.77, 2.94, 26.22], [-19.64, 5.0, 26.71], [-17.87, 4.91, 44.91], [-0.38, 3.42, 44.9], [-2.86, 4.93, 44.91], [-15.37, 3.42, 44.88], [-19.68, 5.12, 45.06], [-2.18, 3.22, 45.17], [-14.67, 5.07, 45.1], [-17.12, 3.24, 45.13], [-12.78, 2.26, 43.61], [-15.28, 0.43, 43.6], [-17.77, 2.27, 43.61], [-0.27, 0.42, 43.58], [-14.72, 2.31, 43.55], [-17.2, 0.42, 43.57], [-19.71, 2.23, 43.56], [-2.15, 0.42, 43.57], [-17.78, 5.11, 41.96], [-0.26, 3.25, 41.96], [-2.76, 5.12, 41.96], [-15.27, 3.24, 41.96], [-19.73, 5.15, 41.98], [-2.2, 3.24, 42.0], [-14.7, 5.07, 41.98], [-17.16, 3.25, 41.99], [-12.78, 2.29, 40.41], [-15.28, 0.41, 40.41], [-17.77, 2.3, 40.41], [-0.27, 0.4, 40.41], [-14.73, 2.31, 40.41], [-17.21, 0.43, 40.41], [-19.71, 2.24, 40.41], [-2.16, 0.43, 40.41], [-17.78, 5.12, 38.83], [-0.26, 3.24, 38.83], [-2.76, 5.13, 38.83], [-15.27, 3.24, 38.83], [-19.72, 5.14, 38.83], [-2.2, 3.26, 38.83], [-14.7, 5.07, 38.83], [-17.16, 3.26, 38.83], [-12.78, 2.29, 37.26], [-15.28, 0.41, 37.26], [-17.77, 2.3, 37.26], [-0.27, 0.4, 37.26], [-14.73, 2.31, 37.26], [-17.21, 0.43, 37.26], [-19.71, 2.24, 37.26], [-2.16, 0.43, 37.26], [-17.78, 5.12, 35.68], [-0.26, 3.24, 35.68], [-2.76, 5.13, 35.68], [-15.27, 3.24, 35.68], [-19.72, 5.14, 35.68], [-2.2, 3.26, 35.68], [-14.7, 5.07, 35.68], [-17.16, 3.26, 35.68], [-12.78, 2.29, 34.11], [-15.28, 0.41, 34.11], [-17.77, 2.3, 34.11], [-0.27, 0.4, 34.11], [-14.73, 2.31, 34.11], [-17.21, 0.43, 34.11], [-19.71, 2.24, 34.11], [-2.16, 0.43, 34.11], [-17.79, 5.12, 32.53], [-0.28, 3.24, 32.55], [-2.77, 5.12, 32.52], [-15.28, 3.25, 32.55], [-19.74, 5.13, 32.56], [-2.22, 3.25, 32.52], [-14.69, 5.07, 32.56], [-17.16, 3.26, 32.54], [-12.77, 2.29, 31.03], [-15.29, 0.42, 31.01], [-17.78, 2.28, 30.97], [-0.3, 0.39, 31.0], [-14.71, 2.32, 30.98], [-17.21, 0.42, 30.96], [-19.72, 2.22, 31.0], [-2.19, 0.42, 30.94], [-17.77, 5.11, 29.33], [-0.32, 3.22, 29.45], [-2.81, 5.13, 29.27], [-15.25, 3.28, 29.44], [-19.72, 5.09, 29.49], [-2.24, 3.26, 29.36], [-14.63, 5.07, 29.48], [-17.12, 3.26, 29.4], [-12.7, 2.19, 28.09], [-15.21, 0.48, 28.0], [-17.69, 2.15, 27.93], [-0.37, 0.36, 27.98], [-14.63, 2.36, 27.84], [-17.06, 0.4, 27.83], [-19.67, 2.11, 27.97], [-2.19, 0.43, 27.76], [-7.87, 4.91, 44.91], [-10.38, 3.42, 44.9], [-12.87, 4.93, 44.91], [-5.36, 3.42, 44.88], [-9.68, 5.12, 45.06], [-12.19, 3.22, 45.17], [-4.67, 5.07, 45.1], [-7.12, 3.24, 45.13], [-2.78, 2.26, 43.61], [-5.27, 0.43, 43.6], [-7.77, 2.27, 43.61], [-10.27, 0.42, 43.58], [-4.71, 2.31, 43.55], [-7.2, 0.42, 43.57], [-9.7, 2.23, 43.56], [-12.15, 0.42, 43.57], [-7.77, 5.11, 41.96], [-10.27, 3.25, 41.96], [-12.77, 5.12, 41.96], [-5.27, 3.24, 41.96], [-9.72, 5.15, 41.98], [-12.2, 3.24, 42.0], [-4.7, 5.07, 41.98], [-7.16, 3.25, 41.99], [-2.78, 2.29, 40.41], [-5.27, 0.41, 40.41], [-7.77, 2.3, 40.41], [-10.27, 0.4, 40.41], [-4.72, 2.31, 40.41], [-7.21, 0.43, 40.41], [-9.71, 2.24, 40.41], [-12.16, 0.43, 40.41], [-7.77, 5.12, 38.83], [-10.27, 3.24, 38.83], [-12.76, 5.13, 38.83], [-5.26, 3.24, 38.83], [-9.72, 5.14, 38.83], [-12.2, 3.26, 38.83], [-4.7, 5.07, 38.83], [-7.15, 3.26, 38.83], [-2.78, 2.29, 37.26], [-5.27, 0.41, 37.26], [-7.77, 2.3, 37.26], [-10.27, 0.4, 37.26], [-4.72, 2.31, 37.26], [-7.21, 0.43, 37.26], [-9.71, 2.24, 37.26], [-12.16, 0.43, 37.26], [-7.77, 5.12, 35.68], [-10.27, 3.24, 35.68], [-12.76, 5.13, 35.68], [-5.26, 3.24, 35.68], [-9.72, 5.14, 35.68], [-12.2, 3.26, 35.68], [-4.7, 5.07, 35.68], [-7.15, 3.26, 35.68], [-2.78, 2.29, 34.11], [-5.27, 0.41, 34.11], [-7.77, 2.3, 34.11], [-10.27, 0.4, 34.11], [-4.72, 2.31, 34.11], [-7.21, 0.43, 34.11], [-9.71, 2.24, 34.11], [-12.16, 0.43, 34.11], [-7.76, 5.11, 32.54], [-10.24, 3.26, 32.54], [-12.76, 5.13, 32.56], [-5.26, 3.23, 32.51], [-9.7, 5.14, 32.56], [-12.18, 3.27, 32.56], [-4.7, 5.06, 32.53], [-7.15, 3.25, 32.52], [-2.81, 2.28, 30.93], [-5.27, 0.38, 30.94], [-7.73, 2.29, 30.93], [-10.26, 0.42, 31.02], [-4.76, 2.3, 30.91], [-7.21, 0.42, 30.97], [-9.68, 2.24, 30.95], [-12.14, 0.46, 31.02], [-7.78, 5.14, 29.37], [-10.22, 3.28, 29.42], [-12.71, 5.16, 29.43], [-5.28, 3.2, 29.25], [-9.72, 5.15, 29.47], [-12.15, 3.31, 29.48], [-4.75, 5.03, 29.34], [-7.18, 3.28, 29.32], [-2.83, 2.22, 27.8], [-5.47, 0.43, 27.88], [-7.78, 2.29, 27.78], [-10.26, 0.46, 27.97], [-4.77, 2.22, 27.67], [-7.37, 0.47, 27.84], [-9.76, 2.3, 27.69], [-12.1, 0.49, 27.93]], "relaxed_positions_A": [[-14.03, 4.23, 6.67], [-12.01, 5.64, 7.71], [-14.0, 3.03, 7.93], [-12.05, 2.67, 7.85], [-14.04, 4.16, 9.34], [-14.05, 1.24, 9.19], [-12.0, 2.82, 10.7], [-13.95, 0.08, 10.65], [-12.07, 5.61, 10.65], [-14.04, 1.34, 12.07], [-14.04, 4.17, 12.1], [-11.99, 5.66, 13.5], [-13.96, 2.89, 13.5], [-12.07, 2.77, 13.5], [-14.04, 4.17, 14.9], [-14.04, 1.34, 14.93], [-12.0, 2.83, 16.33], [-13.97, 0.05, 16.33], [-12.06, 5.6, 16.33], [-14.04, 1.34, 17.72], [-14.04, 4.17, 17.76], [-11.99, 5.66, 19.15], [-13.96, 2.89, 19.15], [-12.07, 2.77, 19.15], [-13.99, 4.07, 20.63], [-13.93, 1.36, 20.58], [-11.95, 2.75, 22.08], [-14.0, 0.07, 21.84], [-12.04, 5.37, 22.04], [-14.06, 0.93, 23.4], [-14.97, 3.28, 24.67], [-12.2, 0.37, 25.01], [-14.25, 3.47, 26.21], [-12.32, 3.14, 26.2], [-14.47, 5.24, 26.48], [-10.03, 4.23, 6.67], [-8.01, 5.64, 7.71], [-10.0, 3.03, 7.93], [-8.04, 2.67, 7.85], [-10.03, 4.16, 9.34], [-10.05, 1.24, 9.19], [-8.0, 2.82, 10.7], [-9.95, 0.08, 10.65], [-8.06, 5.61, 10.65], [-10.04, 1.34, 12.07], [-10.04, 4.17, 12.1], [-7.99, 5.66, 13.5], [-9.96, 2.89, 13.5], [-8.06, 2.77, 13.5], [-10.04, 4.17, 14.9], [-10.04, 1.34, 14.93], [-8.0, 2.83, 16.33], [-9.97, 0.05, 16.33], [-8.06, 5.6, 16.33], [-10.04, 1.34, 17.72], [-10.04, 4.17, 17.76], [-7.99, 5.66, 19.15], [-9.96, 2.89, 19.15], [-8.06, 2.77, 19.15], [-10.04, 4.07, 20.64], [-10.07, 1.35, 20.63], [-7.97, 2.8, 22.22], [-9.99, 0.04, 21.91], [-8.08, 5.48, 22.03], [-10.11, 0.88, 23.46], [-10.09, 3.42, 24.39], [-7.92, 0.15, 25.05], [-10.39, 3.42, 26.11], [-7.36, 2.78, 25.93], [-10.0, 5.13, 26.49], [-6.03, 4.23, 6.67], [-4.01, 5.64, 7.71], [-6.0, 3.03, 7.93], [-4.04, 2.67, 7.85], [-6.03, 4.16, 9.34], [-6.05, 1.24, 9.19], [-4.0, 2.82, 10.7], [-5.95, 0.08, 10.65], [-4.06, 5.61, 10.65], [-6.04, 1.34, 12.07], [-6.03, 4.17, 12.1], [-3.99, 5.66, 13.5], [-5.96, 2.89, 13.5], [-4.06, 2.77, 13.5], [-6.03, 4.17, 14.9], [-6.04, 1.34, 14.93], [-4.0, 2.83, 16.33], [-5.96, 0.05, 16.33], [-4.05, 5.6, 16.33], [-6.04, 1.34, 17.72], [-6.03, 4.17, 17.76], [-3.99, 5.66, 19.15], [-5.96, 2.89, 19.15], [-4.06, 2.77, 19.15], [-6.05, 4.09, 20.58], [-6.09, 1.31, 20.65], [-4.12, 2.85, 22.02], [-5.99, 0.07, 22.09], [-4.07, 5.61, 22.03], [-6.06, 1.25, 23.43], [-6.09, 4.17, 23.71], [-3.74, 0.26, 24.94], [-5.68, 3.37, 25.38], [-3.93, 2.88, 24.77], [-5.46, 4.87, 26.31], [-2.03, 4.23, 6.67], [-0.0, 5.64, 7.71], [-2.0, 3.03, 7.93], [-0.04, 2.67, 7.85], [-2.03, 4.16, 9.34], [-2.04, 1.24, 9.19], [0.0, 2.82, 10.7], [-1.94, 0.08, 10.65], [-0.06, 5.61, 10.65], [-2.04, 1.34, 12.07], [-2.03, 4.17, 12.1], [0.01, 5.66, 13.5], [-1.95, 2.89, 13.5], [-0.06, 2.77, 13.5], [-2.03, 4.17, 14.9], [-2.04, 1.34, 14.93], [0.0, 2.83, 16.33], [-1.96, 0.05, 16.33], [-0.05, 5.6, 16.33], [-2.04, 1.34, 17.72], [-2.03, 4.17, 17.76], [0.01, 5.66, 19.15], [-1.95, 2.89, 19.15], [-0.06, 2.77, 19.15], [-2.07, 4.22, 20.57], [-2.12, 1.4, 20.56], [-19.84, 2.87, 21.94], [-2.0, 0.06, 21.83], [-0.17, 0.01, 21.84], [-2.02, 1.54, 23.35], [-2.02, 4.49, 23.49], [-19.93, 0.27, 24.41], [-2.02, 3.0, 24.54], [-0.09, 2.93, 24.62], [-1.83, 3.07, 26.38], [-18.03, 4.23, 6.67], [-16.01, 5.64, 7.71], [-18.0, 3.03, 7.93], [-16.05, 2.67, 7.85], [-18.04, 4.16, 9.34], [-18.05, 1.24, 9.19], [-16.0, 2.82, 10.7], [-17.95, 0.08, 10.65], [-16.07, 5.61, 10.65], [-18.05, 1.34, 12.07], [-18.04, 4.17, 12.1], [-15.99, 5.66, 13.5], [-17.96, 2.89, 13.5], [-16.07, 2.77, 13.5], [-18.04, 4.17, 14.9], [-18.05, 1.34, 14.93], [-16.0, 2.83, 16.33], [-17.97, 0.05, 16.33], [-16.06, 5.6, 16.33], [-18.05, 1.34, 17.72], [-18.04, 4.17, 17.76], [-15.99, 5.66, 19.15], [-17.96, 2.89, 19.15], [-16.07, 2.77, 19.15], [-18.05, 4.22, 20.46], [-18.03, 1.4, 20.47], [-16.04, 2.79, 22.21], [-17.85, -0.0, 21.92], [-15.93, 5.52, 21.85], [-17.94, 1.32, 23.17], [-18.03, 4.37, 23.18], [-16.63, -0.07, 25.06], [-19.61, 3.25, 26.38], [-17.79, 2.99, 26.21], [-19.65, 5.03, 26.69], [-17.88, 4.92, 44.9], [-0.39, 3.42, 44.89], [-2.87, 4.93, 44.89], [-15.38, 3.43, 44.87], [-19.69, 5.13, 45.05], [-2.19, 3.22, 45.15], [-14.68, 5.08, 45.09], [-17.13, 3.24, 45.11], [-12.79, 2.27, 43.6], [-15.28, 0.44, 43.58], [-17.78, 2.28, 43.6], [-0.28, 0.43, 43.57], [-14.73, 2.31, 43.53], [-17.21, 0.43, 43.55], [-19.71, 2.24, 43.55], [-2.16, 0.43, 43.55], [-17.79, 5.12, 41.95], [-0.27, 3.26, 41.94], [-2.77, 5.12, 41.94], [-15.28, 3.25, 41.94], [-19.74, 5.16, 41.96], [-2.21, 3.25, 41.98], [-14.71, 5.08, 41.97], [-17.17, 3.26, 41.98], [-12.79, 2.29, 40.39], [-15.29, 0.42, 40.4], [-17.78, 2.3, 40.39], [-0.28, 0.41, 40.39], [-14.74, 2.32, 40.39], [-17.22, 0.43, 40.39], [-19.72, 2.24, 40.4], [-2.17, 0.44, 40.39], [-17.79, 5.13, 38.82], [-0.27, 3.25, 38.82], [-2.77, 5.14, 38.82], [-15.28, 3.24, 38.82], [-19.73, 5.15, 38.82], [-2.21, 3.27, 38.82], [-14.71, 5.08, 38.82], [-17.16, 3.27, 38.82], [-12.79, 2.29, 37.24], [-15.29, 0.42, 37.24], [-17.78, 2.3, 37.24], [-0.28, 0.41, 37.24], [-14.74, 2.32, 37.24], [-17.22, 0.43, 37.24], [-19.72, 2.24, 37.24], [-2.17, 0.44, 37.24], [-17.79, 5.13, 35.67], [-0.27, 3.25, 35.67], [-2.77, 5.14, 35.67], [-15.28, 3.24, 35.67], [-19.73, 5.15, 35.67], [-2.21, 3.27, 35.67], [-14.71, 5.08, 35.67], [-17.16, 3.27, 35.67], [-12.79, 2.29, 34.09], [-15.29, 0.42, 34.09], [-17.78, 2.3, 34.09], [-0.28, 0.41, 34.09], [-14.74, 2.32, 34.09], [-17.22, 0.43, 34.09], [-19.72, 2.24, 34.09], [-2.17, 0.44, 34.09], [-17.8, 5.13, 32.51], [-0.3, 3.25, 32.53], [-2.77, 5.14, 32.5], [-15.29, 3.26, 32.53], [-19.74, 5.14, 32.54], [-2.23, 3.26, 32.5], [-14.7, 5.08, 32.54], [-17.17, 3.27, 32.52], [-12.77, 2.31, 31.01], [-15.3, 0.44, 31.0], [-17.79, 2.3, 30.95], [-0.31, 0.4, 30.98], [-14.72, 2.33, 30.96], [-17.22, 0.43, 30.94], [-19.73, 2.23, 30.98], [-2.2, 0.43, 30.91], [-17.78, 5.12, 29.31], [-0.33, 3.24, 29.43], [-2.82, 5.14, 29.25], [-15.26, 3.31, 29.42], [-19.73, 5.1, 29.47], [-2.25, 3.27, 29.34], [-14.64, 5.1, 29.46], [-17.13, 3.28, 29.38], [-12.7, 2.21, 28.06], [-15.22, 0.5, 27.99], [-17.71, 2.16, 27.92], [-0.39, 0.37, 27.97], [-14.64, 2.39, 27.82], [-17.07, 0.41, 27.81], [-19.68, 2.12, 27.96], [-2.2, 0.44, 27.74], [-7.88, 4.92, 44.9], [-10.39, 3.42, 44.89], [-12.87, 4.93, 44.89], [-5.37, 3.43, 44.87], [-9.69, 5.13, 45.05], [-12.19, 3.22, 45.15], [-4.68, 5.08, 45.09], [-7.13, 3.24, 45.11], [-2.79, 2.27, 43.6], [-5.28, 0.44, 43.58], [-7.77, 2.28, 43.6], [-10.28, 0.43, 43.57], [-4.72, 2.31, 43.53], [-7.21, 0.43, 43.55], [-9.71, 2.24, 43.55], [-12.16, 0.43, 43.55], [-7.78, 5.12, 41.95], [-10.28, 3.26, 41.94], [-12.78, 5.12, 41.94], [-5.28, 3.25, 41.94], [-9.73, 5.16, 41.96], [-12.21, 3.25, 41.98], [-4.71, 5.08, 41.97], [-7.17, 3.26, 41.98], [-2.79, 2.29, 40.39], [-5.28, 0.42, 40.4], [-7.78, 2.3, 40.39], [-10.28, 0.41, 40.39], [-4.73, 2.32, 40.39], [-7.22, 0.43, 40.39], [-9.72, 2.24, 40.4], [-12.17, 0.44, 40.39], [-7.78, 5.13, 38.82], [-10.28, 3.25, 38.82], [-12.77, 5.14, 38.82], [-5.27, 3.24, 38.82], [-9.73, 5.15, 38.82], [-12.21, 3.27, 38.82], [-4.71, 5.08, 38.82], [-7.16, 3.27, 38.82], [-2.79, 2.29, 37.24], [-5.28, 0.42, 37.24], [-7.78, 2.3, 37.24], [-10.28, 0.41, 37.24], [-4.73, 2.32, 37.24], [-7.22, 0.43, 37.24], [-9.72, 2.24, 37.24], [-12.17, 0.44, 37.24], [-7.78, 5.13, 35.67], [-10.28, 3.25, 35.67], [-12.77, 5.14, 35.67], [-5.27, 3.24, 35.67], [-9.73, 5.15, 35.67], [-12.21, 3.27, 35.67], [-4.71, 5.08, 35.67], [-7.16, 3.27, 35.67], [-2.79, 2.29, 34.09], [-5.28, 0.42, 34.09], [-7.78, 2.3, 34.09], [-10.28, 0.41, 34.09], [-4.73, 2.32, 34.09], [-7.22, 0.43, 34.09], [-9.72, 2.24, 34.09], [-12.17, 0.44, 34.09], [-7.76, 5.13, 32.52], [-10.25, 3.26, 32.52], [-12.77, 5.14, 32.54], [-5.27, 3.24, 32.49], [-9.71, 5.15, 32.54], [-12.18, 3.28, 32.55], [-4.71, 5.07, 32.51], [-7.16, 3.26, 32.5], [-2.83, 2.29, 30.91], [-5.28, 0.39, 30.92], [-7.73, 2.3, 30.91], [-10.27, 0.43, 31.0], [-4.77, 2.31, 30.88], [-7.21, 0.43, 30.95], [-9.68, 2.25, 30.93], [-12.15, 0.47, 31.0], [-7.79, 5.15, 29.35], [-10.23, 3.29, 29.39], [-12.71, 5.18, 29.41], [-5.29, 3.21, 29.23], [-9.72, 5.16, 29.45], [-12.15, 3.33, 29.45], [-4.76, 5.05, 29.31], [-7.19, 3.29, 29.29], [-2.84, 2.23, 27.79], [-5.49, 0.44, 27.86], [-7.79, 2.31, 27.74], [-10.26, 0.48, 27.95], [-4.78, 2.23, 27.64], [-7.39, 0.48, 27.81], [-9.77, 2.32, 27.66], [-12.1, 0.5, 27.9]], "largest_force_eV_per_A": 0.025}, "notes_on_the_results": {"warnings": ["BaTiO₃'s bare levels, and so the dipole, are those of its partly filled plane, and may be far from a real surface's. So may the line-up, where the crystals hardly bond.", "The joined cell has rearranged, moving an atom of Ti in BaTiO₃ by 2.3 Å, and another search could end elsewhere.", "The crystals have begun to react or mix, and the values include that. These atoms have lost at least half of their shortest bonds to their own crystal, and are bonded to the other: 2 O of BaTiO₃ (from Ti to Ga)."]}, "run_times": ["structure search with the learned potential PET-MAD and D3 (367 atoms): 2,287 s on 16 vCPUs (AMD EPYC).", "r²SCAN+rVV10 potentials and edges of a bulk crystal in our DFT code, 2 runs (5 to 8 atoms): 8 s each on 16 vCPUs (Intel Xeon).", "HSE06 band edges of a bulk crystal in our DFT code, 2 runs (5 to 8 atoms): 6 to 14 s each on 16 vCPUs (AMD EPYC, Intel Xeon).", "r²SCAN+rVV10 relaxation of a slab in our DFT code (367 atoms): 2,642 s on 60 vCPUs (Intel Xeon).", "r²SCAN+rVV10 single point of a slab in our DFT code (367 atoms): 741 s on 60 vCPUs (Intel Xeon).", "r²SCAN+rVV10 relaxation of a slab in our DFT code, 2 runs (175 to 192 atoms): 284 to 330 s each on 16 vCPUs (AMD EPYC).", "r²SCAN+rVV10 single point of a slab in our DFT code, 2 runs (175 to 192 atoms): 121 to 309 s each on 16 vCPUs (AMD EPYC, Intel Xeon)."]}